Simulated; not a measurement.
{"series": "Adsorption of the compounds M(NMe2)4 on bare C54-TiSi₂(001)", "what_changes": "the central atom M", "about": "These values are gathered from the members' own records, and the series may have further members that aren't given here. A pair of members is compared in the methods that have both. The methods disagree on it if two put it in opposite orders, each by more than any stated margin, and it's otherwise too close to tell if one is within that margin. Signs are counted likewise. A percentage is null where the mean size is within the margin. Agreement between methods doesn't show that they're right.", "quantities": [{"quantity": "adsorption energy, in eV", "methods_and_checks": ["Plane-wave PAW DFT, with one adsorbate in a periodic slab's cell. A learned potential proposed the poses, r²SCAN+rVV10 relaxed the best, and the other functionals took its lowest structure, which they relaxed again on metals and left as it was elsewhere, so another form may be lower in them. Each value is for the lowest structure found in which the adsorbate stays whole, counted from the clean slab and the free adsorbate, and is negative for binding. A member that reacted in every start, or in effect in its lowest structure, is missing. Reactions weren't searched for and no barrier was calculated, so a member with no remark on a lower product may be only metastable too. Members can also differ in their cell, as each one's coverage shows, and unlike surfaces in their slab's thickness and in how fully they're ended."], "members": [{"member": "Ti(NMe2)4", "note": "0.6 per nm²; N bonded to the surface's Ti at 2.08 Å, with 2 Ti–N bonds much stretched; counted from a metastable form of the clean slab; its class is unchecked against measurements; its own record has a doubt", "r²SCAN+rVV10": -2.95, "rev-vdW-DF2": -2.78}, {"member": "Zr(NMe2)4", "note": "0.6 per nm²; Zr bonded to the surface's Si at 2.69 Å, with 1 Si–Si and 3 Si–Ti bonds of the slab opened; counted from a metastable form of the clean slab; its class is unchecked against measurements", "r²SCAN+rVV10": -3.63, "rev-vdW-DF2": -3.31}, {"member": "Sn(NMe2)4", "note": "0.6 per nm²; N bonded to the surface's Ti at 2.06 Å, with 2 Sn–N bonds much stretched; counted from a metastable form of the clean slab; the search also met a lower product of a reaction, at -4.84 eV in r²SCAN+rVV10; its class is unchecked against measurements; its own record has a doubt"}, {"member": "Hf(NMe2)4", "note": "0.6 per nm²; N bonded to the surface's Ti at 2.11 Å; counted from a metastable form of the clean slab; its class is unchecked against measurements", "r²SCAN+rVV10": -3.47, "rev-vdW-DF2": -3.24}]}]}